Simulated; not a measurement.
{"formula": "Ba7Nb(BO3)6", "space_group": "R-3", "property": "orbital make-up of the electronic states", "method": {"name": "r²SCAN, with Löwdin's projections of the states", "program": "our DFT code", "known_error": "In our tests on 61 crystals, our DFT code and VASP agreed within 0.05 eV on a centre and 1 point on a share nine times in ten, but another choice of orbitals often changes a share by 10 to 60% of itself, and typically moves a centre by 0.1 eV, or by 0.3 for an early metal's d and 0.7 for a metal's p."}, "notes": ["Our DFT code projects the states on free atoms' orbitals, made orthogonal by Löwdin's method, and our own script averages over energy, so counts and shares are approximate.", "A shell's centre is the mean energy of the middle 80% of its filled states, over all its element's atoms, and its marks are the means around their 10% and 90% points. Its count includes its share of the bonds, so a formally empty shell has one too.", "What a shell has below the lowest energy that is counted, as in the 2s bands of N, O and F, is left out, so its count can be short.", "Energies are from the valence-band top, and states are counted down to −12 eV, or −17 for Ba 5p. A shell may have gaps between its marks, so its centre is a mean and needn't be a level. Weight in a distant band can pull a mark far out, and the centre too.", "The shares of the highest filled and the lowest empty state are means over any states that are degenerate with them. Those within 0.3 eV can differ, since a flatter band nearby can outweigh that state.", "The rest of the states lies in shells that aren't named, such as most elements' outer s, or in no orbital, as between the atoms. Most metals' empty p shells aren't projected on, so their neighbours' counts and shares take in part of that weight.", "The empty d shell of Ba is projected on for the shares, and not for the counts.", "The d shell of Ba is wide enough to take in part of the neighbours' states, so its weight in the filled states can be too high.", "These states are calculated without spin–orbit coupling, which would split Ba 5p.", "The remaining notes are on the crystal's structure and ground state.", "r²SCAN can choose the wrong magnetic order, or give one to a crystal that really has none."], "caution": "The crystal's structure or ground state is in some doubt; see the notes after the results.", "values": {"filled_shells": {"Ba 5p": {"electrons_per_atom": 5.9, "centre_eV": -13.1, "lower_mark_eV": -13.4, "upper_mark_eV": -11.8}, "Nb 4d": {"electrons_per_atom": 2.8, "centre_eV": -4.93, "lower_mark_eV": -8.9, "upper_mark_eV": 0.0}, "B 2p": {"electrons_per_atom": 1.0, "centre_eV": -6.48, "lower_mark_eV": -7.5, "upper_mark_eV": -5.3}, "O 2p": {"electrons_per_atom": 5.0, "centre_eV": -4.92, "lower_mark_eV": -7.6, "upper_mark_eV": -3.0}}, "shares_within_0.3_eV_of_the_valence_band_top_percent": {"Nb 4d": 76, "O 2p": 16, "Ba 5d": 2, "B 2p": 1, "the rest": 5}, "shares_within_0.3_eV_of_the_conduction_band_bottom_percent": {"Nb 4d": 72, "O 2p": 18, "Ba 5d": 4, "B 2p": 3, "the rest": 3}, "shares_of_the_highest_filled_state_percent": {"Nb 4d": 76, "O 2p": 17, "Ba 5d": 1, "B 2p": 1, "the rest": 5}, "shares_of_the_lowest_empty_state_percent": {"Nb 4d": 72, "O 2p": 17, "Ba 5d": 6, "B 2p": 3, "the rest": 3}, "other_spins_edge_below_the_valence_band_top_eV": 2.62, "other_spins_edge_above_the_conduction_band_bottom_eV": 0.39, "top_and_bottom_have_opposite_spins": false}, "structure": {"cell": {"a": 13.136, "c": 9.599}, "sites": [["Ba", "3a", 0, 0, 0], ["Ba", "18f", 0.0384, 0.4677, 0.3057], ["Nb", "3b", 0, 0, 0.5], ["B", "18f", 0.0582, 0.1936, 0.2513], ["O", "18f", -0.0043, 0.7468, 0.7949], ["O", "18f", 0.0377, 0.1502, 0.3899], ["O", "18f", 0.0417, 0.8656, 0.1717]], "relaxed_in": "r²SCAN", "starting_structure": "a guess, made by putting other elements into another crystal's structure, and relaxing or resizing it with learned potentials"}, "ground_state": {"method": "r²SCAN", "program": "our DFT code", "energy_above_hull_meV_per_atom": 9, "magnetic_order": "ferromagnetic", "kind_of_order_is_decided_in_this_method": false}, "notes_on_the_results": {"notes": ["The highest energy at which Ba 5p holds most of the states is −12.59 eV, and the next band begins 3.35 eV above that.", "The remaining notes are on the crystal's structure and ground state.", "The magnetic order is undecided, since the lowest states are too close to rank with confidence. The spins lie 8.2 Å or more apart and hardly couple, so they would be paramagnetic at all but the lowest temperatures.", "Without a U, the gap in r²SCAN of a compound with moments on an open d shell can be several times too narrow."]}, "run_times": {"this_property": ["Our DFT code, r²SCAN single point with density of states, 2 runs (32 atoms, 4×4×4 k-mesh, 8×8×8 k-mesh for the density of states, spin-polarised): 1.9 min each on 16 vCPUs (AMD EPYC).", "Of these, the runs added for the analysis of the shells (methods run: r²SCAN) used 30 vCPU-minutes.", "Of these, the runs added for the analysis of the band edges (methods run: r²SCAN) used 30 vCPU-minutes.", "A calculation may also rest on runs that weren't added for it."]}}